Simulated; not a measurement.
{"property": "the binding of an adsorbed atom to a step, and its effect on the step's energy", "crystal": "fcc Cu", "terrace": "(111)", "step": "the A step (close-packed, with a square microfacet)", "guest": "Cl", "series": ["Adsorbed atoms at the A step (close-packed, with a square microfacet) on Cu(111), by the guest", "Cl adsorbed at steps, by the surface and its step"], "method": "Plane-wave PAW DFT in VASP 6.6.1, in r²SCAN+rVV10, PBEsol and RPBE, with the datasets Cl and Cu (made for PBE), a cutoff of 400 eV and 0.3 eV of first-order Methfessel–Paxton smearing, from which the energies are extrapolated to none. In rVV10, b is 11.95. PBEsol relaxed the atoms, keeping their symmetry, until no force passed 0.020 eV/Å, with rough real-space projectors and 8 k-points in the whole zone. Each method's energy is a single point on that structure, stretched to the method's own bulk lattice, on 21 k-points in PBEsol and as dense a mesh in the others. The runs have no spin. There is no spin–orbit, zero-point or thermal term. No reconstruction was tried, though some real faces and edges have one. The slab is a (557) vicinal face of 84 atoms, about 5 layers thick with its lowest 42 atoms held, whose terraces are 12.4 Å wide. It has one guest in each 7.6 Å along the steps. All sites share that cell and k-mesh, and the single points have a dipole correction.", "definitions": "The guest was relaxed from 4 hollow, bridge and top sites in the terrace's middle, and from 7 at the step: the hollows beside its edge or its foot, which is the lower terrace's first bare row, and the edge's bridges and tops. Of those starts, 1 was stopped after at most 15 steps, while still moving and over 0.5 eV above the lowest at the same place. Starts that ended alike are listed once, and one that slid to a repeat of a terrace's site nearer to a step is left out, though it can lie lower. Up to three sites at each place, within 0.15 eV of its lowest, then had each method's single point. No vibrations were calculated, so some sites may be saddles. Sites under the surface, at kinks or in place of a host's atom weren't tried, and may lie lower. The binding is the lowest energy in the terrace's middle less the lowest at the step, so a positive one means that the guest gathers at steps. The ratio of occupancies is the Boltzmann factor of that alone, for dilute guests in equilibrium. The change in the step's energy is for moving one guest from the terraces to each 7.6 Å of step. Distances are PBEsol's, with the edge and the terrace's plane taken at the unrelaxed sites, and neighbours' coordinates are along the step, across it towards the lower terrace, and up from the terrace. A change in the work function is from the clean slab's, is converged only to about 0.04 eV, and is left out where a run's density hadn't settled enough for that.", "known_errors": "This method missed our check against 30 observations of whether a guest gathers at steps, which asked it to beat always guessing steps. The sign of r²SCAN+rVV10's binding was right in 27 of the 29 that it was run on, and PBEsol's and RPBE's in 28 of 30, exactly as many as by that guess. Every wrong sign was that of a binding within about 0.06 eV of zero, and r²SCAN+rVV10's for Fe in Pt compared unlike magnetic states. The test is weak: only two of the observed guests stay on terraces, several were seen as rows and not as single atoms, and it doesn't test the binding's size. Those counts are for our usual k-mesh. On a denser one, r²SCAN+rVV10's binding of S on Cu(100) goes from just under zero to 0.02 eV, which makes that sign wrong too. The cell's size is the largest numerical error that we found. In PBEsol tests of guests on Cu, Mo and Ru, terraces about 1.5 times as wide moved the binding by 0.01 to 0.12 eV, which is 5 to 40% of those over 0.1 eV. From five to seven layers, that of Cu in Mo ranged from 0.30 to 0.35 eV. From five to eight, that of In in Cu fell from 0.13 to 0.09 eV, though on a denser k-mesh only from 0.11 to 0.10. Denser meshes moved four guests' bindings by at most 0.02 eV (17%), but that of S on a thinner slab of Cu(100) from 0.03 to 0.06 eV. For 40 guests on Cu and Ag that we chose for their sensitivity to the mesh, one 1.4 times as dense each way as our usual one moved the bindings by a median of 0.03 eV and by at most 0.05 eV, and those over 0.1 eV by 4 to 30%. On Al, a mesh 1.7 times as dense each way as our usual one moved them by up to 0.05 eV, which took that of Ag from 0.25 to 0.20 eV (20%). Relaxing in each method moved those of In and O on Cu, which have no spin, by under 0.01 eV (5%). In r²SCAN+rVV10 it lowered that of Mo in Cu, whose moment differs between methods, by 0.03 eV (19%). Randomly moved starts found no lower site in four cases.", "binding_to_the_step_eV": {"r²SCAN+rVV10": 0.31, "PBEsol": 0.31, "RPBE": 0.38}, "agreement": "The methods agree on its sign, and their range is 24% of their mean.", "lowest_at_the_step": {"r²SCAN+rVV10": "site 4, or site 5, within 0.05 eV", "PBEsol": "site 4, or site 5, within 0.05 eV", "RPBE": "site 4"}, "check_of_the_k_mesh": "On the relaxations' mesh, which is about 1.5 times as coarse each way, PBEsol's binding changes by +33 meV (11%), and its energies relative to the terrace by up to 33 meV.", "log10_of_the_ratio_of_the_best_step_site's_occupancy_to_the_best_terrace_site's": {"25 °C": {"r²SCAN+rVV10": 5.2, "PBEsol": 5.2, "RPBE": 6.5}, "200 °C": {"r²SCAN+rVV10": 3.3, "PBEsol": 3.3, "RPBE": 4.1}, "400 °C": {"r²SCAN+rVV10": 2.3, "PBEsol": 2.3, "RPBE": 2.9}}, "change_in_the_step's_energy_at_this_coverage_meV_per_ang": {"r²SCAN+rVV10": -41, "PBEsol": -40, "RPBE": -49}, "clean_step_energy_from_thicker_slabs_meV_per_ang": {"r²SCAN+rVV10": 132, "PBEsol": 125, "RPBE": 91}, "sites": [{"site": 1, "place": "on the terrace, in an fcc hollow", "nearest_atoms": "3 Cu of the terrace at 2.33 to 2.34 Å", "above_the_terrace's_plane_ang": 1.8, "energy_relative_to_the_lowest_on_the_terrace_eV": {"r²SCAN+rVV10": 0.0, "PBEsol": 0.0, "RPBE": 0.0}, "neighbours_from_the_guest_ang": ["Cu 0.00 1.49 -1.79", "Cu -1.31 -0.76 -1.78", "Cu 1.31 -0.76 -1.78"]}, {"site": 2, "place": "on the terrace, in an hcp hollow", "nearest_atoms": "3 Cu of the terrace at 2.33 to 2.35 Å", "above_the_terrace's_plane_ang": 1.81, "energy_relative_to_the_lowest_on_the_terrace_eV": {"r²SCAN+rVV10": 0.01, "PBEsol": 0.01, "RPBE": 0.01}, "change_in_the_work_function_eV": {"PBEsol": 0.03}}, {"site": 3, "place": "on the terrace, in an hcp hollow", "nearest_atoms": "3 Cu of the terrace at 2.34 to 2.35 Å", "above_the_terrace's_plane_ang": 1.83, "energy_relative_to_the_lowest_on_the_terrace_eV": {"r²SCAN+rVV10": 0.04, "PBEsol": 0.04, "RPBE": 0.03}}, {"site": 4, "place": "at the step", "nearest_atoms": "2 Cu of the edge at 2.21 Å", "beyond_the_edge_ang": 0.63, "above_the_edge_ang": 1.6, "energy_relative_to_the_lowest_on_the_terrace_eV": {"r²SCAN+rVV10": -0.31, "PBEsol": -0.31, "RPBE": -0.38}, "neighbours_from_the_guest_ang": ["Cu -1.31 -0.68 -1.65", "Cu 1.31 -0.68 -1.65"]}, {"site": 5, "place": "at the step", "nearest_atoms": "2 Cu of the edge at 2.25 Å and 1 Cu of the terrace at 2.61 Å", "beyond_the_edge_ang": -0.31, "above_the_edge_ang": 1.73, "energy_relative_to_the_lowest_on_the_terrace_eV": {"r²SCAN+rVV10": -0.28, "PBEsol": -0.29, "RPBE": -0.3}}, {"site": 6, "place": "at the step, in an fcc hollow", "nearest_atoms": "1 Cu of the edge at 2.29 Å and 2 Cu of the terrace at 2.38 Å", "beyond_the_edge_ang": -1.33, "above_the_edge_ang": 1.77, "energy_above_this_place's_lowest_in_the_relaxations_eV": {"PBEsol": 0.23}}, {"site": 7, "place": "at the step, in an hcp hollow", "nearest_atoms": "2 Cu of the terrace at 2.33 Å and 1 Cu of the foot at 2.46 Å", "beyond_the_edge_ang": 3.12, "above_the_edge_ang": -0.19, "energy_above_this_place's_lowest_in_the_relaxations_eV": {"PBEsol": 0.46}}], "clean_slab_in_PBEsol": {"work_function_eV": 4.79, "atom_of_the_terrace": {"neighbours_within_3.0_ang": 9, "filled_d_states'_centre_relative_to_the_Fermi_level_eV": -2.6}, "atom_of_the_foot": {"neighbours_within_3.0_ang": 10, "filled_d_states'_centre_relative_to_the_Fermi_level_eV": -2.67}, "atom_of_the_edge": {"neighbours_within_3.0_ang": 7, "filled_d_states'_centre_relative_to_the_Fermi_level_eV": -2.42}}, "bulk_lattices_ang": {"r²SCAN+rVV10": {"a": 3.571}, "PBEsol": {"a": 3.57}, "RPBE": {"a": 3.677}}, "run_times": ["r²SCAN+rVV10 fit of a bulk lattice, in VASP (1 atoms): 269 s on 16 vCPUs (AMD EPYC).", "PBEsol fit of a bulk lattice, in VASP (1 atoms): 50 s on 16 vCPUs (AMD EPYC).", "RPBE fit of a bulk lattice, in VASP (1 atoms): 55 s on 16 vCPUs (AMD EPYC).", "PBEsol relaxation of a slab, in VASP (28 atoms): 550 s on 16 vCPUs (AMD EPYC).", "PBEsol relaxation of a slab, in VASP, 10 runs (85 atoms): 1,060 to 3,791 s each on 32 vCPUs (AMD EPYC, Intel Xeon).", "PBEsol relaxation of a slab, in VASP, which ended unfinished, 6 runs (85 atoms): 1,154 to 3,792 s each on 32 vCPUs (AMD EPYC).", "PBEsol single point of a slab, in VASP, 7 runs (84 to 85 atoms): 632 to 1,094 s each on 32 vCPUs (AMD EPYC, Intel Xeon).", "r²SCAN+rVV10 single point of a slab, in VASP, 5 runs (85 atoms): 983 to 2,219 s each on 32 vCPUs (AMD EPYC, Intel Xeon).", "RPBE single point of a slab, in VASP, 5 runs (85 atoms): 902 to 1,245 s each on 32 vCPUs (AMD EPYC, Intel Xeon)."]}